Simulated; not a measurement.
{"formula": "ZnIn3AsTe4", "space_group": "P1", "property": "surface energy and band edges", "of": {"face": "(1 -1 1)", "terminations": ["ZnIn3, with 3 Te at 0.76 Å beneath it as cut", "AsTe, with 3 Te at 0.30 Å beneath it as cut"]}, "method": {"name": "r²SCAN+rVV10 on a slab", "program": "dft"}, "notes": ["The cut breaks 3.7 In–Te (2.80 to 2.83 Å) and 1.2 Zn–As (2.46 Å) bonds per nm², for the two new faces together.", "The slab's two sides differ, so its energy and stress are their means, and any pair of numbers is in the order of the terminations.", "The slab is bare and stoichiometric. A learned potential (PET-OMat) chose its cut.", "The values leave out spin–orbit coupling.", "The remaining notes are on the crystal's structure and ground state.", "Without spin–orbit coupling, a narrow gap in r²SCAN+rVV10 of a compound of Sb, Te, Hg or Tl can be too wide as well as too narrow.", "With spin–orbit coupling a gap in r²SCAN+rVV10 is usually too narrow, so it needn't be nearer the real one than the gap without."], "caution": "Some of these results are doubtful; see the notes after them.", "structure": {"cell": {"a": 6.144, "b": 7.514, "c": 7.537, "alpha": 80.52, "beta": 65.92, "gamma": 65.89}, "sites": [["Zn", "1a", 0, 0, 0], ["In", "1a", 0.2187, 0.3897, 0.1859], ["In", "1a", 0.6089, 0.192, 0.6133], ["In", "1a", 0.7928, 0.5871, 0.8097], ["As", "1a", 0.6764, 0.2766, 0.9063], ["Te", "1a", 0.085, 0.062, 0.2972], ["Te", "1a", 0.2682, 0.5254, 0.493], ["Te", "1a", 0.4283, 0.8893, 0.685], ["Te", "1a", 0.8185, 0.7157, 0.127]], "relaxed_in": "r²SCAN+rVV10", "starting_structure": "a guess, made by putting other elements into another crystal's structure, and relaxing or resizing it with learned potentials", "slab": {"atoms": 45, "thickness_A": 17.7, "surface_cell": {"a": 7.53, "b": 11.48, "gamma": 109.1}}}, "values": {"mean_surface_energy_J_per_m2": null, "ionisation_energy_eV": null, "electron_affinity_eV": null}, "ground_state": {"method": "r²SCAN+rVV10", "program": "dft", "energy_above_hull_meV_per_atom": 1, "magnetic_order": "none"}, "notes_on_the_results": {"notes": ["As cut, the slab has an electric field inside, from a polar cut or from charge that passes between its sides, and it wasn't relaxed. Another termination of this face needn't have one. Such a field tilts a slab's levels, and makes its energy depend on its thickness. So its figures are unreliable, and none is given as a value."], "on_the_method": {"known_error": "None applies, since it gives no value."}}, "run_times": {"this_property": ["The learned potential PET-OMat, first guess at the structure, which DFT may not use (9 atoms): 15 s on 4 vCPUs (AMD EPYC).", "The learned potential PET-OMat, screening and relaxations of candidate slabs, 6 runs (at most 128 atoms): from 43 s (1 face) to 4.3 min (18 faces) on 16 vCPUs, summing to 13 min.", "r²SCAN+rVV10 single point, 34 runs: from 17 s (18 atoms, 32 k-points) to 6.3 min (72 atoms, 32 k-points, cell with vacuum) on 16 vCPUs, summing to 55 min.", "r²SCAN+rVV10 single point, 6 runs (9 atoms): from 17 s (42 k-points) to 30 s (72 k-points) on 4 vCPUs (AMD EPYC), summing to 2.1 min.", "r²SCAN+rVV10 relaxation in a fixed cell, 4 runs (3 k-points, cell with vacuum): from 51 s (45 atoms, 6 steps) to 3.5 min (72 atoms, 5 steps) on 16 vCPUs (AMD EPYC), summing to 6.9 min.", "r²SCAN+rVV10 single point with band energies, 3 runs: from 10 s (9 atoms, 80 k-points, bands at 1 k-point) to 4.4 min (72 atoms, 6 k-points, bands at 17 k-points, cell with vacuum) on 16 vCPUs (AMD EPYC), summing to 6.7 min.", "r²SCAN+rVV10 single point with band energies (9 atoms, 36 k-points, bands at 1 k-point): 21 s on 4 vCPUs (AMD EPYC).", "HSE06 single point with band energies (9 atoms, 80 k-points, bands at 3 k-points): 30 s on 32 vCPUs (AMD EPYC).", "HSE06 single point, 2 runs (45 atoms, 2 k-points, cell with vacuum): 92 s to 3.0 min each on 16 vCPUs (AMD EPYC).", "Together these used 23 vCPU-hours.", "These runs were for 11 cuts of its faces together."]}}